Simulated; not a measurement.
{"series": "Thermal ALD from MoI4 and SiH3Cl", "what_changes": "the film or its face", "about": "These values are gathered from the members' own records, and the series may have further members that aren't given here. A pair of members is compared in the methods that have both. The methods disagree on it if two put it in opposite orders, each by more than any stated margin, and it's otherwise too close to tell if one is within that margin. Signs are counted likewise. A percentage is null where the mean size is within the margin. Agreement between methods doesn't show that they're right.", "quantities": [{"quantity": "the lowest temperature at which the precursor by itself goes on depositing its metal, or a carbide, nitride, oxide or phosphide of it, in K", "methods_and_checks": ["Our own mean-field simulations of thermal ALD on one face of the film, every 25 °C from 50 to 650 °C, with rate constants from plane-wave DFT: rev-vdW-DF2's structures and vibrations, and each functional's single points. The model has only the film's own surface and buries free carbon only where a quantity says so, so it can miss the decomposition that ends a real window. It assumes that by-products never return, so that an uphill cycle can run, that a dose of Si or B limits itself, and that just one layer of a compound film can react in a cycle, and mixes freely. It also assumes that H and a co-reactant's own species don't crowd the precursor's, though in DFT's layers they do. Many windows rest on that, so a note gives rev-vdW-DF2's value with shared crowding where it differs. Each cycle has its own list of steps, whose choice can change a carbon-bearing precursor's growth hundreds of times, and decide whether there is any. A full layer can jam, since a step's products need their whole size in it, which can give a false lack of growth. Growth can be very sensitive to those sizes: making one residue 7% smaller cut one cycle's a hundredfold, and giving fragments that differ only in H their own sizes, in place of one, moved some onsets by over 200 K, in several functionals alike. Growth counts as the film's where it's near its composition, the precursor doesn't go on depositing with its residues, and no one foreign solid stays favoured, with over one atom a nm² of its foreign elements on the face, through all the doses (in unlimited growth, the precursor's) of the last cycle, or of most of the last ones where they swing. One usually is after some dose, so a real film may be impure. Growth doesn't count as self-limited where a longer dose of the precursor, or of a co-reactant with Al or Zn, was found to raise the deposit steeply, to several layers. All four functionals put every checked deposition from a halide, a carbonyl or RuO4 too far uphill, by about half of its enthalpy's mean size, so a lack of growth, or etching, may be false even where they agree. This model missed our pass mark against published processes (70% of each outcome right, and temperatures within 50 K, better than guessing their median and 75% in order). So did an earlier version, whose cases guided its changes. It ran at its own doses, on flat faces, and is fitted to no case, but wasn't built blind to any. Growth counted, self-limited or not, at any temperature that the paper tried, unless one foreign solid stayed favoured. The figures are rev-vdW-DF2's. Its new cases are too few for a pass. Of 6 processes that grew the metal, it grew it in 3, but all of those are just old cases with one more dose. In 6 that grew an oxide or a nitride, it grew no metal, but nothing else either. For 7 precursors, its temperatures of decomposition were a mean 219 K from the published ones (42% of the absolute temperature; +162 K with its sign), or 120 K (23%; +40 K) if their carbon can become graphite, against 85 K for guessing their median. Many of the published ones are only upper bounds, and one is disputed. On the old cases, which are no test of the changes, it grew the metal in 19 of the 24 that did (RPBE in 4, and rev-vdW-DF2 in 2 if every adsorbate crowds every other), and wrongly in 3 of the 11 that didn't. It was off by 78 K (16%; +58 K) in 18 lowest reported temperatures of growth, against 47 K for guessing, and by 267 K (50%; +255 K) in 8 of decomposition, or 126 K (24%; +37 K) with graphite, against 86 K. Temperatures outside 50 to 650 °C count as those ends, and without graphite 9 of the 15 precursors didn't decompose below 650 °C. Most of the processes that grew the metal burn the ligands of Ru, Rh or Ir, and none confirms the model's growth from a chloride, or of a silicide or an aluminide. The model also missed our pass mark on published processes for Co, Cu, Ni, Pt, W and four nitrides, with no silicide or aluminide among them. They were listed beforehand, but the model was then changed after runs on closely related cycles, and a few weren't calculated. In rev-vdW-DF2 it grew the metal in 13 of 15 that did (7 if every adsorbate crowds every other, and 4 in RPBE), though two of those were only a Cu precursor's own decomposition. The count stayed at 13 until more of nitrogen's steps were added, which made it 14, but that came after these results had been seen, so the gain is no test. It grew the metal in just 2 of 12 more that had been set aside as poorer tests. It grew a conducting nitride in 2 of 10 that did, and only from 450 °C. Of 28 that gave an oxide, another nitride or nothing, it wrongly grew the conductor in 11 (4 with that crowding), and nothing in 14. With O₂ or O₃ as the only co-reactant, all 12 processes of Co, Cu, Ni and W really gave oxides, but it gave the metal in 7. It was off by a mean 122 K (23% of the absolute temperature; +89 K with its sign) in 11 lowest reported temperatures of growth, most of all on the nitrides, against 79 K for guessing their median. In 11 temperatures of decomposition, many only bounds and none on Cu or Ni, it was off by 264 K (51%; +264 K), or 135 K (26%; +84 K) with graphite, against 66 K. Those figures count as 650 °C the 2 that didn't grow below that, and the 7 that didn't decompose (1 with graphite)."], "members": [{"member": "Mo₃Si(110)", "note": "Any metal from the precursor by itself grows at this compound face's rates, though it would soon cover the face, so such growth may be false. MoI3 leaves as fast as its vapour pressure in the model allows at 425 to 450 °C in r²SCAN+rVV10. That rate is an upper bound, and the pressure can be several powers of ten off, so any etching, onset or end of growth there is unsure. In rev-vdW-DF2 MoI4's dose is over 10,000 times its vapour pressure at 50 to 75 °C, so it would probably just condense there. The model doesn't let it, so any growth there may be false.", "rev-vdW-DF2": 423.0, "r²SCAN+rVV10": 498.0, "optB88-vdW": 448.0, "RPBE": 398.0}, {"member": "Mo₅Si₃(110)", "note": "Any metal from the precursor by itself grows at this compound face's rates, though it would soon cover the face, so such growth may be false. MoI3 leaves as fast as its vapour pressure in the model allows at 400 to 500 °C in rev-vdW-DF2; 425 to 550 °C in r²SCAN+rVV10; 425 to 500 °C in optB88-vdW. That rate is an upper bound, and the pressure can be several powers of ten off, so any etching, onset or end of growth there is unsure. In rev-vdW-DF2 MoI4's dose is over 10,000 times its vapour pressure at 50 to 75 °C, so it would probably just condense there. The model doesn't let it, so any growth there may be false.", "rev-vdW-DF2": 698.0, "r²SCAN+rVV10": 798.0, "optB88-vdW": 673.0, "RPBE": 623.0}, {"member": "hexagonal MoSi₂(10-11)", "note": "Any metal from the precursor by itself grows at this compound face's rates, though it would soon cover the face, so such growth may be false. MoI3 leaves as fast as its vapour pressure in the model allows at 425 °C in r²SCAN+rVV10. That rate is an upper bound, and the pressure can be several powers of ten off, so any etching, onset or end of growth there is unsure. In rev-vdW-DF2 MoI4's dose is over 10,000 times its vapour pressure at 50 to 75 °C, so it would probably just condense there. The model doesn't let it, so any growth there may be false. Near or below the simulated amounts of I*, DFT's layers rebuild the face or react, so their saturation is unsure, and a real face may go on reacting.", "rev-vdW-DF2": 423.0, "r²SCAN+rVV10": 498.0, "optB88-vdW": 423.0, "RPBE": 448.0}, {"member": "tetragonal MoSi₂(110)", "note": "Any metal from the precursor by itself grows at this compound face's rates, though it would soon cover the face, so such growth may be false. MoI3 leaves as fast as its vapour pressure in the model allows at 400 to 475 °C in rev-vdW-DF2; 425 to 575 °C in r²SCAN+rVV10; 425 to 500 °C in optB88-vdW. That rate is an upper bound, and the pressure can be several powers of ten off, so any etching, onset or end of growth there is unsure. In rev-vdW-DF2 MoI4's dose is over 10,000 times its vapour pressure at 50 to 75 °C, so it would probably just condense there. The model doesn't let it, so any growth there may be false.", "rev-vdW-DF2": 648.0, "r²SCAN+rVV10": 748.0, "optB88-vdW": 648.0, "RPBE": 573.0}, {"member": "tetragonal MoSi₂(112)", "note": "Any metal from the precursor by itself grows at this compound face's rates, though it would soon cover the face, so such growth may be false. MoI3 leaves as fast as its vapour pressure in the model allows at 425 °C in r²SCAN+rVV10. That rate is an upper bound, and the pressure can be several powers of ten off, so any etching, onset or end of growth there is unsure. In rev-vdW-DF2 MoI4's dose is over 10,000 times its vapour pressure at 50 to 75 °C, so it would probably just condense there. The model doesn't let it, so any growth there may be false.", "rev-vdW-DF2": 573.0, "r²SCAN+rVV10": 598.0, "optB88-vdW": 598.0, "RPBE": 573.0}], "agreement": {"margin": 25.0, "all methods but RPBE": {"on_each_member's_sign": {"agree": 5, "disagree": 0}, "on_each_pair's_order": {"agree": 8, "disagree": 0, "too_close_to_tell": 2}}, "all methods": {"on_each_member's_sign": {"agree": 5, "disagree": 0}, "on_each_pair's_order": {"agree": 7, "disagree": 0, "too_close_to_tell": 3}}, "r²SCAN+rVV10 against rev-vdW-DF2": {"on_each_member's_sign": {"agree": 5, "disagree": 0}, "on_each_pair's_order": {"agree": 9, "disagree": 0, "too_close_to_tell": 1}, "mean_difference": 75.0, "mean_absolute_difference_as_percent_of_the_mean_size": 13.6, "mean_absolute_difference_in_changes_between_members_as_percent_of_their_mean_size": 22.6}, "optB88-vdW against rev-vdW-DF2": {"on_each_member's_sign": {"agree": 5, "disagree": 0}, "on_each_pair's_order": {"agree": 8, "disagree": 0, "too_close_to_tell": 2}, "mean_difference": 5.0, "mean_absolute_difference_as_percent_of_the_mean_size": 2.7, "mean_absolute_difference_in_changes_between_members_as_percent_of_their_mean_size": 16.1}, "RPBE against rev-vdW-DF2": {"on_each_member's_sign": {"agree": 5, "disagree": 0}, "on_each_pair's_order": {"agree": 8, "disagree": 0, "too_close_to_tell": 2}, "mean_difference": -30.0, "mean_absolute_difference_as_percent_of_the_mean_size": 7.2, "mean_absolute_difference_in_changes_between_members_as_percent_of_their_mean_size": 35.5}}}, {"quantity": "the width of the film's window of self-limited growth up to 400 °C, in K (25 for each temperature in it)", "methods_and_checks": ["Our own mean-field simulations of thermal ALD on one face of the film, every 25 °C from 50 to 650 °C, with rate constants from plane-wave DFT: rev-vdW-DF2's structures and vibrations, and each functional's single points. The model has only the film's own surface and buries free carbon only where a quantity says so, so it can miss the decomposition that ends a real window. It assumes that by-products never return, so that an uphill cycle can run, that a dose of Si or B limits itself, and that just one layer of a compound film can react in a cycle, and mixes freely. It also assumes that H and a co-reactant's own species don't crowd the precursor's, though in DFT's layers they do. Many windows rest on that, so a note gives rev-vdW-DF2's value with shared crowding where it differs. Each cycle has its own list of steps, whose choice can change a carbon-bearing precursor's growth hundreds of times, and decide whether there is any. A full layer can jam, since a step's products need their whole size in it, which can give a false lack of growth. Growth can be very sensitive to those sizes: making one residue 7% smaller cut one cycle's a hundredfold, and giving fragments that differ only in H their own sizes, in place of one, moved some onsets by over 200 K, in several functionals alike. Growth counts as the film's where it's near its composition, the precursor doesn't go on depositing with its residues, and no one foreign solid stays favoured, with over one atom a nm² of its foreign elements on the face, through all the doses (in unlimited growth, the precursor's) of the last cycle, or of most of the last ones where they swing. One usually is after some dose, so a real film may be impure. Growth doesn't count as self-limited where a longer dose of the precursor, or of a co-reactant with Al or Zn, was found to raise the deposit steeply, to several layers. All four functionals put every checked deposition from a halide, a carbonyl or RuO4 too far uphill, by about half of its enthalpy's mean size, so a lack of growth, or etching, may be false even where they agree. This model missed our pass mark against published processes (70% of each outcome right, and temperatures within 50 K, better than guessing their median and 75% in order). So did an earlier version, whose cases guided its changes. It ran at its own doses, on flat faces, and is fitted to no case, but wasn't built blind to any. Growth counted, self-limited or not, at any temperature that the paper tried, unless one foreign solid stayed favoured. The figures are rev-vdW-DF2's. Its new cases are too few for a pass. Of 6 processes that grew the metal, it grew it in 3, but all of those are just old cases with one more dose. In 6 that grew an oxide or a nitride, it grew no metal, but nothing else either. For 7 precursors, its temperatures of decomposition were a mean 219 K from the published ones (42% of the absolute temperature; +162 K with its sign), or 120 K (23%; +40 K) if their carbon can become graphite, against 85 K for guessing their median. Many of the published ones are only upper bounds, and one is disputed. On the old cases, which are no test of the changes, it grew the metal in 19 of the 24 that did (RPBE in 4, and rev-vdW-DF2 in 2 if every adsorbate crowds every other), and wrongly in 3 of the 11 that didn't. It was off by 78 K (16%; +58 K) in 18 lowest reported temperatures of growth, against 47 K for guessing, and by 267 K (50%; +255 K) in 8 of decomposition, or 126 K (24%; +37 K) with graphite, against 86 K. Temperatures outside 50 to 650 °C count as those ends, and without graphite 9 of the 15 precursors didn't decompose below 650 °C. Most of the processes that grew the metal burn the ligands of Ru, Rh or Ir, and none confirms the model's growth from a chloride, or of a silicide or an aluminide. The model also missed our pass mark on published processes for Co, Cu, Ni, Pt, W and four nitrides, with no silicide or aluminide among them. They were listed beforehand, but the model was then changed after runs on closely related cycles, and a few weren't calculated. In rev-vdW-DF2 it grew the metal in 13 of 15 that did (7 if every adsorbate crowds every other, and 4 in RPBE), though two of those were only a Cu precursor's own decomposition. The count stayed at 13 until more of nitrogen's steps were added, which made it 14, but that came after these results had been seen, so the gain is no test. It grew the metal in just 2 of 12 more that had been set aside as poorer tests. It grew a conducting nitride in 2 of 10 that did, and only from 450 °C. Of 28 that gave an oxide, another nitride or nothing, it wrongly grew the conductor in 11 (4 with that crowding), and nothing in 14. With O₂ or O₃ as the only co-reactant, all 12 processes of Co, Cu, Ni and W really gave oxides, but it gave the metal in 7. It was off by a mean 122 K (23% of the absolute temperature; +89 K with its sign) in 11 lowest reported temperatures of growth, most of all on the nitrides, against 79 K for guessing their median. In 11 temperatures of decomposition, many only bounds and none on Cu or Ni, it was off by 264 K (51%; +264 K), or 135 K (26%; +84 K) with graphite, against 66 K. Those figures count as 650 °C the 2 that didn't grow below that, and the 7 that didn't decompose (1 with graphite)."], "members": [{"member": "Mo₃Si(110)", "note": "Any metal from the precursor by itself grows at this compound face's rates, though it would soon cover the face, so such growth may be false. MoI3 leaves as fast as its vapour pressure in the model allows at 425 to 450 °C in r²SCAN+rVV10. That rate is an upper bound, and the pressure can be several powers of ten off, so any etching, onset or end of growth there is unsure. In rev-vdW-DF2 MoI4's dose is over 10,000 times its vapour pressure at 50 to 75 °C, so it would probably just condense there. The model doesn't let it, so any growth there may be false. In rev-vdW-DF2 at 150 to 275 °C a dose converts or removes nearly all of the main solid in the one layer within reach, so with a deeper reach it might go on.", "rev-vdW-DF2": 0.0, "r²SCAN+rVV10": 0.0, "optB88-vdW": 0.0, "RPBE": 0.0}, {"member": "Mo₅Si₃(110)", "note": "Any metal from the precursor by itself grows at this compound face's rates, though it would soon cover the face, so such growth may be false. MoI3 leaves as fast as its vapour pressure in the model allows at 400 to 500 °C in rev-vdW-DF2; 425 to 550 °C in r²SCAN+rVV10; 425 to 525 °C in optB88-vdW. That rate is an upper bound, and the pressure can be several powers of ten off, so any etching, onset or end of growth there is unsure. In rev-vdW-DF2 MoI4's dose is over 10,000 times its vapour pressure at 50 to 75 °C, so it would probably just condense there. The model doesn't let it, so any growth there may be false. Growth counts as self-limited at 525 to 550 °C in r²SCAN+rVV10, though it's unlimited at a lower temperature. Only thresholds tell the two apart, so it may still rise in step with the dose.", "rev-vdW-DF2": 0.0, "r²SCAN+rVV10": 0.0, "optB88-vdW": 0.0, "RPBE": 0.0}, {"member": "hexagonal MoSi₂(10-11)", "note": "Any metal from the precursor by itself grows at this compound face's rates, though it would soon cover the face, so such growth may be false. MoI3 leaves as fast as its vapour pressure in the model allows at 425 °C in r²SCAN+rVV10. That rate is an upper bound, and the pressure can be several powers of ten off, so any etching, onset or end of growth there is unsure. In rev-vdW-DF2 MoI4's dose is over 10,000 times its vapour pressure at 50 to 75 °C, so it would probably just condense there. The model doesn't let it, so any growth there may be false. Near or below the simulated amounts of Cl* and I*, DFT's layers rebuild the face or react, so their saturation is unsure, and a real face may go on reacting.", "rev-vdW-DF2": 0.0, "r²SCAN+rVV10": 0.0, "optB88-vdW": 0.0, "RPBE": 0.0}, {"member": "tetragonal MoSi₂(110)", "note": "Any metal from the precursor by itself grows at this compound face's rates, though it would soon cover the face, so such growth may be false. MoI3 leaves as fast as its vapour pressure in the model allows at 400 to 475 °C in rev-vdW-DF2; 425 to 575 °C in r²SCAN+rVV10; 425 to 500 °C in optB88-vdW. That rate is an upper bound, and the pressure can be several powers of ten off, so any etching, onset or end of growth there is unsure. In rev-vdW-DF2 MoI4's dose is over 10,000 times its vapour pressure at 50 to 75 °C, so it would probably just condense there. The model doesn't let it, so any growth there may be false.", "rev-vdW-DF2": 0.0, "r²SCAN+rVV10": 0.0, "optB88-vdW": 0.0}, {"member": "tetragonal MoSi₂(112)", "note": "Any metal from the precursor by itself grows at this compound face's rates, though it would soon cover the face, so such growth may be false. MoI3 leaves as fast as its vapour pressure in the model allows at 425 °C in r²SCAN+rVV10. That rate is an upper bound, and the pressure can be several powers of ten off, so any etching, onset or end of growth there is unsure. In rev-vdW-DF2 MoI4's dose is over 10,000 times its vapour pressure at 50 to 75 °C, so it would probably just condense there. The model doesn't let it, so any growth there may be false. At 375 to 400 °C in optB88-vdW the cycles don't settle, but swing, and their mean is given. Such swings need the model's uniform layer, and may not be real. In rev-vdW-DF2 at 325 to 400 °C a dose converts or removes nearly all of the main solid in the one layer within reach, so with a deeper reach it might go on.", "rev-vdW-DF2": 0.0, "r²SCAN+rVV10": 0.0, "optB88-vdW": 0.0, "RPBE": 0.0}]}]}